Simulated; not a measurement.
{"formula": "NiPtSn2", "space_group": "P-3m1", "property": "Bader charges", "method": {"name": "r²SCAN, with Bader's analysis of the density", "program": "our DFT code", "known_error": "In our tests on over 100 crystals, our DFT code's and VASP's mean charges of an element differed by 0.01 e in the median, and by about 0.3 e at most, in perchlorates, where our DFT code's match a calculation with all the electrons."}, "notes": ["A Bader charge is not an oxidation state: in a salt it's usually smaller, and in an alloy it also counts how the atoms share the space.", "Our own script averages the atoms' charges, and gives any maximum of the density on a bond between two like atoms of a non-metal or metalloid to those atoms.", "Electrons between the atoms, as in an electride, count as an atom's unless the density has a maximum there.", "The values leave out spin–orbit coupling."], "structure": {"cell": {"a": 4.049, "c": 5.244}, "sites": [["Ni", "1a", 0, 0, 0], ["Pt", "1b", 0, 0, 0.5], ["Sn", "2d", "1/3", "2/3", 0.2315]], "relaxed_in": "r²SCAN", "starting_structure": "a guess, made by putting other elements into another crystal's structure, and relaxing or resizing it with learned potentials"}, "values": {"mean_charges_e": {"Ni": -0.28, "Pt": -1.07, "Sn": 0.68}, "mean_basin_volumes_Å3": {"Ni": 13.6, "Pt": 22.6, "Sn": 19.1}}, "ground_state": {"method": "r²SCAN", "program": "our DFT code", "energy_above_hull_meV_per_atom": 0, "magnetic_order": "none"}, "run_times": {"this_property": ["Our DFT code, r²SCAN single point with Bader charges (4 atoms, 3,328 k-points): 34 s on 4 vCPUs (AMD EPYC)."]}}